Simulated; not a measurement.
{"material": "R3m MoS₂(0001) on P4₂/nmc ZrO₂(101)", "family": "junctions of semiconductors and insulators", "design": {"substrate": "ZrO2 P4_2/nmc", "film": "MoS2 R3m", "fit": 1}, "method": "One abrupt interface between two stoichiometric slabs in vacuum, at 0 K, with the film strained to the substrate. Indices are on the axes of each space group's standard setting. Each crystal was relaxed beforehand in r²SCAN+rVV10 in VASP. The learned potential PET-MAD ranked its faces and endings, and with D3 chose the arrangement, and but for magnetic metals and some other magnets set the film's thinning and inner displacements and each slab's far face, which DFT holds as they are. r²SCAN+rVV10 in our DFT code (PAW, 480 eV, dipole correction) relaxed up to 6 Å on each side of the interface, and the same atoms of each slab alone, for up to three pairs of endings. The values are those of the pair with the highest work of separation less the cost of its two cuts, which is the potential's less what the bare slabs gain in DFT. Band edges are those of the unstrained bulk crystals in HSE06, plus any spin–orbit shift from r²SCAN in VASP, lined up by the atoms' potentials in each slab's middle, and followed to the interface along any field there.", "check_against_measurements": {"summary": "The valence offsets were compared with published measurements on 103 pairs, whatever face was measured, and the conduction offsets on 40, many of them derived from measured gaps. They were 0.91 and 0.93 eV off (root mean square). Half of the valence offsets were within 0.38 eV, but 19 missed by over 1 eV, and the worst by 3.9 eV. Sorted afterwards, those with a face that is said to be made neutral by a partly filled plane, or with a warning of a field, did no better than predicting no change, and those with a gap of over 6 eV were about 1.2 eV off. The work and the dipole are unchecked. About a fifth of the library was added after this comparison: most of its magnets, ordered alloys and semimetals, every crystal of over 24 atoms, and those with Pr, Nd or a noble gas.", "properties": {"valence offset": {"bar": "missed, with a mean error in a change of 0.92 eV, against a bar of 0.35 and 1.76 for predicting no change", "least_change_taken_as_resolved": "0.95 eV"}, "conduction offset": {"bar": "missed, with a mean error in a change of 0.70 eV, against a bar of 0.35 and 1.42 for predicting no change", "least_change_taken_as_resolved": "0.95 eV"}}}, "known_limit": "Our DFT code often warns that a k-mesh, which is shifted off Γ, lacks the crystal's symmetry. For 107 bulk crystals with that warning, the HSE06 gaps were within 0.1 eV of VASP's. Its effect on the slabs is untested.", "warnings": ["Nothing tests how far the two crystals would react in time, or whether this interface could be grown. Other faces, endings or oxygen contents can give very different values."], "substrate": {"formula": "ZrO2", "space_group": "P4_2/nmc", "lattice_lengths_A": [3.596, 3.596, 5.201], "face": "(101)", "cells_in_the_ending": 1, "outer_planes_before_relaxing": "O₂, Zr₂ at 0.9 Å, O₂ at 1.6 Å, O₂ at 3.1 Å", "on_the_relaxed_bare_face": "each element's outermost atom lies at a depth of 0.0 Å for O and 0.8 Å for Zr", "hse06_gap_eV": 5.69, "r2scan_rvv10_gap_without_spin_orbit_coupling_eV": 4.58, "spin_orbit_coupling_included": true, "bare_ionisation_energy_eV": 8.26, "bare_electron_affinity_eV": 2.57}, "film": {"formula": "MoS2", "space_group": "R3m", "lattice_lengths_A": [3.178, 3.178, 18.608], "face": "(0001)", "cells_in_the_ending": 1, "outer_planes_before_relaxing": "S, Mo at 1.6 Å", "on_the_relaxed_bare_face": "each element's outermost atom lies at a depth of 0.0 Å for S and 1.6 Å for Mo", "note": "The lattice lengths are the unstrained crystal's, and the bare levels the strained film's.", "hse06_gap_eV": 1.41, "r2scan_rvv10_gap_without_spin_orbit_coupling_eV": 1.02, "spin_orbit_coupling_included": true, "bare_ionisation_energy_eV": 5.67, "bare_electron_affinity_eV": 4.26}, "fit": "8 cells of MoS₂(0001) on 3 of ZrO₂(101), with [1-210] along [10-1], in 68.2 Å² and 222 atoms; the film is strained by −0.5% and −2.0% in the plane and +1.0% along its normal", "values": {"valence_offset_eV": 2.64, "conduction_offset_eV": -1.64, "work_of_separation_J_per_m2": 0.36, "shortest_distance_across_A": 2.99, "interface_dipole_eV": 0.05, "alignment": "straddling (type I), with the lower conduction edge in MoS₂ and the higher valence edge in MoS₂"}, "standard_errors": {}, "definitions": {"valence_offset_eV": "The film's valence edge less the substrate's.", "conduction_offset_eV": "The film's conduction edge less the substrate's.", "work_of_separation_J_per_m2": "The energy to part the interface into two relaxed slabs, with the film still strained.", "shortest_distance_across_A": "The shortest distance between an atom of the substrate and one of the film.", "interface_dipole_eV": "How far joining raises the film's levels against the substrate's, from where a common vacuum level puts them."}, "search": ["the learned potential PET-MAD, with D3's dispersion, relaxed 32 placings, and has a work of separation of 0.42 J/m² for this one", "ZrO₂ ends, before relaxing and in one cell of its face, in O₂, Zr₂ at 0.9 Å, O₂ at 1.6 Å, O₂ at 3.1 Å", "MoS₂ ends, before relaxing and in one cell of its face, in S, Mo at 1.6 Å"], "other_endings": [], "bonding": "shortest distance across 2.99 Å (S–O, the film's atom first); contacts within 1.17 times their covalent radii and 0.7 Å of both atoms' shortest: none", "structure": {"cell_A": [[0.0, 6.323, 0.0], [-10.788, 0.0, 0.0], [0.0, 0.0, 57.6]], "symbols": "O O Zr Zr O O O O Zr Zr O O O O Zr Zr O O O O Zr Zr O O O O Zr Zr O O O O Zr Zr O O O O Zr Zr O O O O Zr Zr O O O O Zr Zr O O O O Zr Zr O O O O Zr Zr O O O O Zr Zr O O O O Zr Zr O O O O Zr Zr O O O O Zr Zr O O O O Zr Zr O O O O Zr Zr O O O O Zr Zr O O O O Zr Zr O O O O Zr Zr O O O O Zr Zr O O S Mo S S Mo S S Mo S S Mo S S Mo S S Mo S S Mo S S Mo S S Mo S S Mo S S Mo S S Mo S S Mo S S Mo S S Mo S S Mo S S Mo S S Mo S S Mo S S Mo S S Mo S S Mo S S Mo S S Mo S S Mo S S Mo S S Mo S S Mo S S Mo S S Mo S S Mo S S Mo S", "substrate_atoms": 126, "positions_from_the_learned_potential_A": [[-5.41, 5.76, 6.89], [-7.19, 2.26, 7.11], [-7.17, 4.58, 7.84], [-5.4, 1.31, 7.72], [-5.39, 3.7, 8.41], [-7.2, 0.11, 8.67], [-5.4, 1.54, 9.81], [-7.19, 4.3, 10.07], [-7.19, 0.29, 10.72], [-5.39, 3.41, 10.67], [-5.39, 5.74, 11.29], [-7.19, 2.17, 11.57], [-5.39, 3.61, 12.76], [-7.19, 0.02, 13.05], [-7.19, 2.33, 13.64], [-5.39, 5.49, 13.64], [-5.39, 1.47, 14.23], [-7.19, 4.21, 14.53], [-5.39, 5.66, 15.71], [-7.19, 2.07, 16.01], [-7.19, 4.37, 16.6], [-5.39, 1.21, 16.6], [-5.39, 3.52, 17.19], [-7.19, 6.25, 17.49], [-5.39, 1.38, 18.67], [-7.19, 4.11, 18.97], [-7.19, 0.09, 19.56], [-5.39, 3.26, 19.56], [-5.39, 5.56, 20.15], [-7.19, 1.97, 20.44], [-5.35, 3.42, 21.63], [-7.2, 6.16, 21.91], [-7.23, 2.15, 22.53], [-5.4, 5.3, 22.48], [-5.42, 1.29, 23.12], [-7.14, 4.03, 23.38], [-5.37, 5.48, 24.54], [-7.21, 1.89, 24.81], [-7.2, 4.24, 25.45], [-5.45, 1.04, 25.35], [-5.37, 3.32, 26.06], [-7.2, 6.13, 26.28], [-1.82, 5.76, 6.89], [-3.59, 2.26, 7.11], [-3.58, 4.58, 7.84], [-1.8, 1.31, 7.72], [-1.79, 3.7, 8.41], [-3.6, 0.11, 8.67], [-1.8, 1.54, 9.81], [-3.59, 4.3, 10.07], [-3.59, 0.29, 10.72], [-1.8, 3.41, 10.67], [-1.8, 5.74, 11.29], [-3.6, 2.17, 11.57], [-1.8, 3.61, 12.76], [-3.6, 0.02, 13.05], [-3.6, 2.33, 13.64], [-1.8, 5.49, 13.64], [-1.8, 1.47, 14.23], [-3.6, 4.21, 14.53], [-1.8, 5.66, 15.71], [-3.6, 2.07, 16.01], [-3.6, 4.37, 16.6], [-1.8, 1.21, 16.6], [-1.8, 3.52, 17.19], [-3.6, 6.25, 17.49], [-1.8, 1.38, 18.67], [-3.6, 4.11, 18.97], [-3.6, 0.09, 19.56], [-1.8, 3.26, 19.56], [-1.8, 5.56, 20.15], [-3.6, 1.97, 20.44], [-1.8, 3.42, 21.63], [-3.6, 6.18, 21.92], [-3.62, 2.18, 22.51], [-1.81, 5.3, 22.51], [-1.82, 1.3, 23.14], [-3.56, 4.07, 23.4], [-1.72, 5.5, 24.57], [-3.64, 1.91, 24.75], [-3.6, 4.3, 25.47], [-1.91, 1.08, 25.36], [-1.84, 3.3, 26.05], [-3.55, 6.21, 26.28], [-9.01, 5.76, 6.89], [-10.79, 2.26, 7.11], [-10.77, 4.58, 7.84], [-8.99, 1.31, 7.72], [-8.98, 3.7, 8.41], [-0.01, 0.11, 8.67], [-8.99, 1.54, 9.81], [-10.78, 4.3, 10.07], [-10.79, 0.29, 10.72], [-8.99, 3.41, 10.67], [-8.99, 5.74, 11.29], [-0.0, 2.17, 11.57], [-8.99, 3.61, 12.76], [0.0, 0.02, 13.05], [0.0, 2.33, 13.64], [-8.99, 5.49, 13.64], [-8.99, 1.47, 14.23], [0.0, 4.21, 14.53], [-8.99, 5.66, 15.71], [0.0, 2.07, 16.01], [0.0, 4.37, 16.6], [-8.99, 1.21, 16.6], [-8.99, 3.52, 17.19], [0.0, 6.25, 17.49], [-8.99, 1.38, 18.67], [0.0, 4.11, 18.97], [0.0, 0.09, 19.56], [-8.99, 3.26, 19.56], [-8.99, 5.56, 20.15], [0.0, 1.97, 20.44], [-8.98, 3.4, 21.63], [-0.01, 6.16, 21.92], [-0.02, 2.14, 22.54], [-9.0, 5.29, 22.46], [-9.01, 1.28, 23.14], [-10.78, 4.02, 23.4], [-8.95, 5.43, 24.5], [-0.03, 1.85, 24.85], [-10.76, 4.22, 25.47], [-9.04, 0.94, 25.42], [-8.98, 3.31, 26.09], [-10.57, 6.05, 26.35], [-8.98, 1.87, 50.71], [-7.18, 1.87, 49.14], [-8.98, 1.87, 47.58], [-9.85, 0.28, 44.54], [-8.04, 0.28, 42.98], [-9.85, 0.29, 41.41], [-8.05, 0.28, 38.28], [-8.94, 1.87, 36.72], [-8.05, 0.29, 35.15], [-8.92, 1.86, 32.12], [-7.12, 1.87, 30.56], [-8.92, 1.85, 28.99], [-6.28, 0.29, 50.71], [-4.48, 0.28, 49.14], [-6.28, 0.29, 47.58], [-7.15, 5.03, 44.54], [-5.35, 5.03, 42.98], [-7.15, 5.03, 41.41], [-5.35, 5.03, 38.28], [-6.25, 0.28, 36.72], [-5.35, 5.03, 35.15], [-6.22, 0.29, 32.13], [-4.41, 0.28, 30.57], [-6.2, 0.3, 29.01], [-8.98, 5.03, 50.71], [-7.18, 5.03, 49.14], [-8.98, 5.03, 47.58], [-9.85, 3.45, 44.54], [-8.04, 3.45, 42.98], [-9.85, 3.45, 41.41], [-8.05, 3.45, 38.28], [-8.94, 5.03, 36.72], [-8.05, 3.45, 35.15], [-8.92, 5.03, 32.13], [-7.12, 5.03, 30.56], [-8.91, 5.03, 28.99], [-6.28, 3.45, 50.71], [-4.48, 3.45, 49.14], [-6.28, 3.45, 47.58], [-7.15, 1.87, 44.54], [-5.35, 1.87, 42.98], [-7.15, 1.87, 41.41], [-5.35, 1.87, 38.28], [-6.25, 3.45, 36.72], [-5.35, 1.87, 35.15], [-6.23, 3.45, 32.13], [-4.42, 3.44, 30.57], [-6.23, 3.46, 29.0], [-3.59, 1.87, 50.71], [-1.78, 1.87, 49.14], [-3.59, 1.87, 47.58], [-4.45, 0.28, 44.54], [-2.65, 0.28, 42.98], [-4.46, 0.29, 41.41], [-2.66, 0.28, 38.28], [-3.55, 1.87, 36.72], [-2.66, 0.29, 35.15], [-3.52, 1.87, 32.14], [-1.73, 1.87, 30.57], [-3.53, 1.87, 28.99], [-0.89, 0.29, 50.71], [-9.87, 0.28, 49.14], [-0.89, 0.29, 47.58], [-1.76, 5.03, 44.54], [-10.74, 5.03, 42.98], [-1.76, 5.03, 41.41], [-10.75, 5.03, 38.28], [-0.85, 0.28, 36.72], [-10.75, 5.03, 35.15], [-0.83, 0.29, 32.13], [-9.82, 0.28, 30.55], [-0.85, 0.3, 29.0], [-3.59, 5.03, 50.71], [-1.78, 5.03, 49.14], [-3.59, 5.03, 47.58], [-4.45, 3.45, 44.54], [-2.65, 3.45, 42.98], [-4.46, 3.45, 41.41], [-2.66, 3.45, 38.28], [-3.55, 5.03, 36.72], [-2.66, 3.45, 35.15], [-3.52, 5.02, 32.13], [-1.72, 5.03, 30.56], [-3.53, 5.0, 29.01], [-0.89, 3.45, 50.71], [-9.87, 3.45, 49.14], [-0.89, 3.45, 47.58], [-1.76, 1.87, 44.54], [-10.74, 1.87, 42.98], [-1.76, 1.87, 41.41], [-10.75, 1.87, 38.28], [-0.85, 3.45, 36.72], [-10.75, 1.87, 35.15], [-0.82, 3.45, 32.13], [-9.81, 3.45, 30.56], [-0.81, 3.46, 29.0]], "relaxed_positions_A": [[-5.41, 5.76, 6.89], [-7.19, 2.26, 7.11], [-7.17, 4.58, 7.84], [-5.4, 1.31, 7.72], [-5.39, 3.7, 8.41], [-7.2, 0.11, 8.67], [-5.4, 1.54, 9.81], [-7.19, 4.3, 10.07], [-7.19, 0.29, 10.72], [-5.39, 3.41, 10.67], [-5.39, 5.74, 11.29], [-7.19, 2.17, 11.57], [-5.39, 3.61, 12.76], [-7.19, 0.02, 13.05], [-7.19, 2.33, 13.64], [-5.39, 5.49, 13.64], [-5.39, 1.47, 14.23], [-7.19, 4.21, 14.53], [-5.39, 5.66, 15.71], [-7.19, 2.07, 16.01], [-7.19, 4.37, 16.6], [-5.39, 1.21, 16.6], [-5.39, 3.52, 17.19], [-7.19, 6.25, 17.49], [-5.39, 1.38, 18.67], [-7.19, 4.11, 18.97], [-7.19, 0.09, 19.56], [-5.39, 3.26, 19.56], [-5.39, 5.56, 20.15], [-7.19, 1.97, 20.44], [-5.36, 3.42, 21.63], [-7.2, 6.17, 21.9], [-7.22, 2.16, 22.54], [-5.4, 5.31, 22.48], [-5.42, 1.28, 23.12], [-7.15, 4.05, 23.37], [-5.37, 5.48, 24.54], [-7.21, 1.91, 24.8], [-7.2, 4.25, 25.45], [-5.45, 1.04, 25.34], [-5.37, 3.33, 26.06], [-7.2, 6.13, 26.27], [-1.82, 5.76, 6.89], [-3.59, 2.26, 7.11], [-3.58, 4.58, 7.84], [-1.8, 1.31, 7.72], [-1.79, 3.7, 8.41], [-3.6, 0.11, 8.67], [-1.8, 1.54, 9.81], [-3.59, 4.3, 10.07], [-3.59, 0.29, 10.72], [-1.8, 3.41, 10.67], [-1.8, 5.74, 11.29], [-3.6, 2.17, 11.57], [-1.8, 3.61, 12.76], [-3.6, 0.02, 13.05], [-3.6, 2.33, 13.64], [-1.8, 5.49, 13.64], [-1.8, 1.47, 14.23], [-3.6, 4.21, 14.53], [-1.8, 5.66, 15.71], [-3.6, 2.07, 16.01], [-3.6, 4.37, 16.6], [-1.8, 1.21, 16.6], [-1.8, 3.52, 17.19], [-3.6, 6.25, 17.49], [-1.8, 1.38, 18.67], [-3.6, 4.11, 18.97], [-3.6, 0.09, 19.56], [-1.8, 3.26, 19.56], [-1.8, 5.56, 20.15], [-3.6, 1.97, 20.44], [-1.8, 3.41, 21.63], [-3.6, 6.19, 21.91], [-3.62, 2.19, 22.51], [-1.81, 5.3, 22.51], [-1.82, 1.29, 23.14], [-3.56, 4.09, 23.4], [-1.73, 5.5, 24.57], [-3.64, 1.93, 24.74], [-3.59, 4.31, 25.47], [-1.91, 1.08, 25.34], [-1.84, 3.31, 26.05], [-3.55, 6.22, 26.27], [-9.01, 5.76, 6.89], [-10.79, 2.26, 7.11], [-10.77, 4.58, 7.84], [-8.99, 1.31, 7.72], [-8.98, 3.7, 8.41], [-0.01, 0.11, 8.67], [-8.99, 1.54, 9.81], [-10.78, 4.3, 10.07], [-10.79, 0.29, 10.72], [-8.99, 3.41, 10.67], [-8.99, 5.74, 11.29], [-0.0, 2.17, 11.57], [-8.99, 3.61, 12.76], [0.0, 0.02, 13.05], [0.0, 2.33, 13.64], [-8.99, 5.49, 13.64], [-8.99, 1.47, 14.23], [0.0, 4.21, 14.53], [-8.99, 5.66, 15.71], [0.0, 2.07, 16.01], [0.0, 4.37, 16.6], [-8.99, 1.21, 16.6], [-8.99, 3.52, 17.19], [0.0, 6.25, 17.49], [-8.99, 1.38, 18.67], [0.0, 4.11, 18.97], [0.0, 0.09, 19.56], [-8.99, 3.26, 19.56], [-8.99, 5.56, 20.15], [0.0, 1.97, 20.44], [-8.98, 3.4, 21.63], [-0.01, 6.17, 21.91], [-0.01, 2.15, 22.54], [-9.0, 5.3, 22.47], [-9.01, 1.27, 23.14], [-10.78, 4.03, 23.39], [-8.95, 5.43, 24.5], [-0.02, 1.86, 24.84], [-10.75, 4.24, 25.47], [-9.03, 0.95, 25.41], [-8.98, 3.31, 26.09], [-10.57, 6.07, 26.35], [-8.97, 1.87, 50.86], [-7.17, 1.87, 49.3], [-8.97, 1.87, 47.73], [-9.84, 0.29, 44.7], [-8.04, 0.29, 43.13], [-9.84, 0.29, 41.57], [-8.04, 0.29, 38.43], [-8.94, 1.87, 36.87], [-8.04, 0.29, 35.3], [-8.92, 1.86, 32.21], [-7.11, 1.86, 30.65], [-8.91, 1.85, 29.07], [-6.27, 0.29, 50.86], [-4.47, 0.29, 49.3], [-6.28, 0.29, 47.73], [-7.14, 5.03, 44.7], [-5.34, 5.03, 43.13], [-7.14, 5.03, 41.57], [-5.34, 5.03, 38.43], [-6.24, 0.29, 36.87], [-5.35, 5.03, 35.3], [-6.21, 0.29, 32.22], [-4.41, 0.28, 30.66], [-6.2, 0.29, 29.09], [-8.97, 5.03, 50.86], [-7.17, 5.03, 49.3], [-8.97, 5.03, 47.73], [-9.84, 3.45, 44.7], [-8.04, 3.45, 43.13], [-9.84, 3.45, 41.57], [-8.04, 3.45, 38.43], [-8.94, 5.03, 36.87], [-8.04, 3.45, 35.3], [-8.92, 5.03, 32.21], [-7.11, 5.03, 30.65], [-8.91, 5.03, 29.08], [-6.27, 3.45, 50.86], [-4.47, 3.45, 49.3], [-6.28, 3.45, 47.73], [-7.14, 1.87, 44.7], [-5.34, 1.87, 43.13], [-7.14, 1.87, 41.57], [-5.34, 1.87, 38.43], [-6.24, 3.45, 36.87], [-5.35, 1.87, 35.3], [-6.23, 3.45, 32.22], [-4.42, 3.44, 30.66], [-6.23, 3.45, 29.09], [-3.58, 1.87, 50.86], [-1.78, 1.87, 49.3], [-3.58, 1.87, 47.73], [-4.45, 0.29, 44.7], [-2.64, 0.29, 43.13], [-4.45, 0.29, 41.57], [-2.65, 0.29, 38.43], [-3.54, 1.87, 36.87], [-2.65, 0.29, 35.3], [-3.52, 1.86, 32.22], [-1.72, 1.87, 30.65], [-3.53, 1.87, 29.08], [-0.88, 0.29, 50.86], [-9.87, 0.29, 49.3], [-0.88, 0.29, 47.73], [-1.75, 5.03, 44.7], [-10.73, 5.03, 43.13], [-1.75, 5.03, 41.57], [-10.74, 5.03, 38.43], [-0.84, 0.29, 36.87], [-10.74, 5.03, 35.3], [-0.83, 0.29, 32.22], [-9.82, 0.28, 30.64], [-0.84, 0.29, 29.09], [-3.58, 5.03, 50.86], [-1.78, 5.03, 49.3], [-3.58, 5.03, 47.73], [-4.45, 3.45, 44.7], [-2.64, 3.45, 43.13], [-4.45, 3.45, 41.57], [-2.65, 3.45, 38.43], [-3.54, 5.03, 36.87], [-2.65, 3.45, 35.3], [-3.52, 5.02, 32.22], [-1.72, 5.03, 30.65], [-3.53, 5.01, 29.09], [-0.88, 3.45, 50.86], [-9.87, 3.45, 49.3], [-0.88, 3.45, 47.73], [-1.75, 1.87, 44.7], [-10.73, 1.87, 43.13], [-1.75, 1.87, 41.57], [-10.74, 1.87, 38.43], [-0.84, 3.45, 36.87], [-10.74, 1.87, 35.3], [-0.81, 3.45, 32.21], [-9.8, 3.44, 30.64], [-0.81, 3.45, 29.08]], "largest_force_eV_per_A": 0.056}, "run_times": ["structure search with the learned potential PET-MAD and D3 (222 atoms): 356 s on 16 vCPUs (Intel Xeon).", "r²SCAN+rVV10 potentials and edges of a bulk crystal in our DFT code, 2 runs (3 to 6 atoms): 4 to 9 s each on 16 vCPUs (AMD EPYC).", "HSE06 band edges of a bulk crystal in our DFT code, 2 runs (3 to 6 atoms): 6 to 17 s each on 16 vCPUs (AMD EPYC).", "r²SCAN+rVV10 relaxation of a slab in our DFT code, 3 runs (96 to 222 atoms): 54 to 967 s each on 16 vCPUs (AMD EPYC, Intel Xeon).", "r²SCAN+rVV10 single point of a slab in our DFT code, 3 runs (96 to 222 atoms): 46 to 264 s each on 16 vCPUs (AMD EPYC, Intel Xeon)."]}